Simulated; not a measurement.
{"reaction": "Rh(CH2CHCH2)3 + TiCl4 → Rh(CH2CHCH2)2Cl + Ti(CH2CHCH2)Cl3", "what": "Exchange of ligands in the gas: CH2CHCH2 on Rh changes places with Cl on the Ti of TiCl4.", "abbreviations": {"CH2CHCH2": "allyl"}, "about": "One reaction of two uncharged molecules in the gas. The first is a precursor for atomic layer or chemical vapour deposition, a fragment of one or the product of its earlier exchanges, and the other a co-reactant, etchant, by-product or radical that it may meet. Such reactions run where doses overlap, and are only analogues of those on a surface. The reaction was listed by rule, so the same pair may react faster in another way, and its molecules may never have been made. Each is taken as a monomer, though some, such as BH3 and many of Al's, dimerise. Formulas show which atoms are joined, and no multiple bonds.", "method": {"program": "PySCF 2.15.1, in Gaussian basis sets with density fitting. Elements beyond Kr have scalar-relativistic core potentials, and lighter ones no relativity.", "search": "The learned potential OrbMol-v2 searched each molecule's shapes, conformers and spins. It sought the path from random guesses with the bonds half made, and by drawing the free molecules together, and followed each saddle down on both sides. Isomers of one complex are taken to interconvert freely.", "structures": "The lowest few forms of each molecule and the lowest path's saddles were relaxed in ωB97X-D3(BJ), in def2-TZVP with def2-SVP on C and H. So were that path's intermediates, and the reactants' complex and the deepest one where the potential binds them by over 34 kJ/mol, in one whole spin. That functional also gave the harmonic vibrations (by finite differences), the dipoles, the Mayer bond orders and the Hirshfeld charges, whose free atoms are spherical, spin-restricted Hartree–Fock ones.", "energies": "Single points on those structures in def2-TZVPD, with no counterpoise correction. ωB97M-V is the main method, and each molecule has the spin that is lowest in it. Open shells are unrestricted, and so is a singlet saddle, pair's complex or molecule with a partly filled d shell, where ωB97X-D3(BJ) finds that lower. Those states were tested for stability only in that functional, from which the others start. The d⁰ molecules of Cr, Ru and Os were tested too, unless a doubt says otherwise, but are taken as open shells only where all four functionals prefer that by 8 kJ/mol or more, since exact exchange favours it. Other singlet molecules are restricted and untested. r²SCAN has no exact exchange, and usually puts barriers too low. Spin–orbit coupling is left out, but for the levels of free O, OH and halogen atoms, which are from separate first-order PBE0 runs in our DFT code.", "thermal_terms": "Ideal gases at 1 bar, of rigid rotors with unscaled harmonic vibrations, each in one conformer. The entropy of modes under about 100 cm⁻¹ is damped by Grimme's formula. All the methods share these terms.", "rates": "Transition-state theory from the free reactants over each saddle, with Eckart's tunnelling. That is in series with their meeting, as hard spheres 5 Å across, and with the products' parting, by detailed balance with such a meeting (or for a single product, with its falling apart at kT/h). They're forward rates, in the limit of high pressure, with any complex in a steady state. An error of 10 kJ/mol changes one eightfold at 300 °C. The shared entropies' error can be tenfold too, and isn't in the spread."}, "known_errors": ["Against measurements on small molecules, ωB97M-V missed three of our five marks. Its reaction enthalpies are off by 7 kJ/mol on average (8%) in 27 cases with no transition metal, which passed, and by 20 (24%) in 14 with one, which missed. Its 16 rates of abstraction are off threefold on average, which passed. Its 12 other rates are off twentyfold, and their changes between like cases by 106%, which missed. The worst are its only two of transition metals: Ti(NMe2)4 with NH3 is ten million times too slow, for no known reason, and Fe(CO)4 with H2, which changes spin, 20,000 times too fast. Its 20 activation energies are off by 7 kJ/mol (42%), which missed. In that order CCSD(T), which lacks that Ti case, is off by 6%, 16%, elevenfold, eightfold and 21%. Four more cases have no calculated rate. Nearly all the rates are of silanes and germanes, and none is of Mo, W, Ru, Rh or Ir, nor of an exchange between centres, a silylation, an addition to an oxo or a transfer of O.", "In 47 random cases with a rate, most of them small, a separate search from other random starts gave one over ten times higher in 1 (2%), by 300,000 times, and over ten times lower in 2.", "DFT refines only the potential's lowest saddle for a stage, unless that fails. "], "molecules": {"Rh(CH2CHCH2)3": {"spin": "singlet", "reacting_bonds": ["Rh–C 2.13 Å, order 0.49; summed over that group's 3 donor atoms, 1.77"], "charges_e": ["Rh +0.39"], "dipole_D": 0.42, "symmetry_number": 1}, "TiCl4": {"spin": "singlet", "reacting_bonds": ["Ti–Cl 2.16 Å, order 1.20"], "dipole_D": 0.0, "symmetry_number": 12}, "Rh(CH2CHCH2)2Cl": {"search": "This form is from a further search, which started from a like molecule's form. It's 1 kJ/mol under the first search's in ωB97M-V, from which the path was sought.", "spin": "singlet", "reacting_bonds": ["Rh–Cl 2.35 Å, order 0.78"], "charges_e": ["Rh +0.38"], "dipole_D": 5.86, "symmetry_number": 1}, "Ti(CH2CHCH2)Cl3": {"spin": "singlet", "reacting_bonds": ["Ti–C 2.15 Å, order 0.83; summed over that group's 3 donor atoms, 1.73"], "dipole_D": 4.35, "symmetry_number": 1}}, "reaction_enthalpy_at_298_K_kJ_mol": {"ωB97M-V": 77.2, "PW6B95-D3(BJ)": 76.4, "PBE0-D3(BJ)": 81.8, "r²SCAN-D4": 92.2, "range": "15.8 kJ/mol, 19% of their mean size", "signs": "agree"}, "of_which_zero_point_kJ_mol": -4.4, "reaction_entropy_at_298_K_J_mol_K": 46.7, "ωB97M-V_reaction_free_energy_at_1_bar_kJ_mol": {"100 °C": 60.4, "200 °C": 56.6, "300 °C": 52.9, "400 °C": 49.4}, "paths": [{"whole_spin": "singlet", "tries": 192, "path": "The lowest found. A lower one may exist.", "stages": [{"imaginary_mode_cm-1": "120i", "enthalpy_over_the_free_reactants_at_298_K_kJ_mol": {"ωB97M-V": 52.4, "PW6B95-D3(BJ)": 41.9, "PBE0-D3(BJ)": 54.2, "r²SCAN-D4": 63.3, "range": "21.4 kJ/mol, 40% of their mean size", "signs": "agree"}, "of_which_zero_point_kJ_mol": 4.7, "entropy_at_298_K_J_mol_K": -190.2, "parting": ["Rh–C 2.31 Å, order 0.38; summed over that group's 3 donor atoms, 0.90", "Ti–Cl 2.28 Å, order 0.95"], "forming": ["Rh–Cl 3.15 Å, order 0.12", "Ti–C 2.21 Å, order 0.83; summed over that group's 3 donor atoms, 0.86"], "charge_on_the_first_reactants_atoms_e": 0.43, "structure_Å": "Rh 0.00 0.00 0.00; C -0.03 0.63 2.70; H 0.45 -0.32 2.99; H -0.25 1.25 3.59; C -1.24 0.45 1.90; H -1.81 1.37 1.70; C -1.71 -0.74 1.39; H -2.65 -0.75 0.83; H -1.37 -1.69 1.81; C -0.51 -1.40 -1.44; H -1.38 -1.96 -1.09; H -0.59 -1.04 -2.47; C 0.80 -1.76 -0.95; H 1.70 -1.55 -1.54; C 0.89 -2.08 0.40; H 1.87 -2.10 0.89; H 0.08 -2.60 0.90; C -1.24 1.53 -0.99; H -1.95 2.10 -0.40; H -1.65 0.97 -1.84; C 0.11 1.92 -0.97; H 0.41 2.73 -0.30; C 1.10 1.05 -1.51; H 0.91 0.55 -2.46; H 2.15 1.28 -1.29; Ti 1.52 2.14 2.27; Cl 2.32 2.44 4.27; Cl 2.62 3.49 0.84; Cl -0.29 3.53 2.16; Cl 2.75 0.39 1.48"}, {"saddle_between": "an intermediate with both the old and the new bonds and the products' complex, by descents in DFT", "imaginary_mode_cm-1": "65i", "enthalpy_over_the_free_reactants_at_298_K_kJ_mol": {"ωB97M-V": 43.0, "PW6B95-D3(BJ)": 50.6, "PBE0-D3(BJ)": 51.2, "r²SCAN-D4": 62.1, "range": "19.1 kJ/mol, 37% of their mean size", "signs": "agree"}, "of_which_zero_point_kJ_mol": 3.1, "entropy_at_298_K_J_mol_K": -179.7, "parting": ["Rh–C 2.28 Å, order 0.42; summed over that group's 3 donor atoms, 0.83", "Ti–Cl 3.71 Å, order 0.07"], "forming": ["Rh–Cl 2.43 Å, order 0.69", "Ti–C 2.03 Å, order 1.08; summed over that group's 3 donor atoms, 1.15"], "charge_on_the_first_reactants_atoms_e": 0.36, "structure_Å": "Rh 0.00 0.00 0.00; C -0.92 1.55 2.62; H 0.17 1.39 2.61; H -1.14 2.62 2.77; C -1.61 1.02 1.40; H -2.13 1.77 0.80; C -1.97 -0.28 1.12; H -2.73 -0.47 0.36; H -1.74 -1.10 1.81; C -0.50 -2.16 -0.32; H 0.00 -2.58 0.55; H -1.53 -2.47 -0.50; C 0.25 -1.64 -1.39; H -0.25 -1.49 -2.35; C 1.49 -1.02 -1.13; H 1.98 -0.50 -1.96; H 2.16 -1.42 -0.36; C -0.56 1.20 -1.66; H -1.62 1.35 -1.89; H 0.04 0.88 -2.51; C 0.03 2.07 -0.68; H -0.60 2.77 -0.13; C 1.31 1.80 -0.18; H 2.11 1.41 -0.81; H 1.63 2.29 0.75; Ti -1.34 0.65 4.39; Cl -3.28 1.52 4.84; Cl 1.13 -0.76 2.01; Cl -1.54 -1.52 4.43; Cl 0.17 1.44 5.74"}], "lowest_complexes_found": [{"what": "the products' complex", "enthalpy_over_the_free_reactants_at_298_K_kJ_mol": {"ωB97M-V": -37.2, "PW6B95-D3(BJ)": -37.3, "PBE0-D3(BJ)": -23.9, "r²SCAN-D4": -5.6, "range": "31.7 kJ/mol, 122% of their mean size", "signs": "agree"}, "entropy_at_298_K_J_mol_K": -171.1, "parting": ["Rh–C 4.45 Å, order 0.00", "Ti–Cl 2.45 Å, order 0.62"], "forming": ["Rh–Cl 2.46 Å, order 0.44", "Ti–C 2.10 Å, order 0.98; summed over that group's 3 donor atoms, 1.67"], "other_bonds_between_the_two": ["Rh–Cl 2.48 Å, order 0.42"], "charge_on_the_first_reactants_atoms_e": 0.4}, {"what": "an intermediate with both the old and the new bonds", "enthalpy_over_the_free_reactants_at_298_K_kJ_mol": {"ωB97M-V": -7.7, "PW6B95-D3(BJ)": -7.3, "PBE0-D3(BJ)": -0.8, "r²SCAN-D4": 13.2, "range": "20.9 kJ/mol, of values near zero", "signs": "differ"}, "entropy_at_298_K_J_mol_K": -177.5, "parting": ["Rh–C 2.30 Å, order 0.45; summed over that group's 3 donor atoms, 0.81", "Ti–Cl 2.38 Å, order 0.68"], "forming": ["Rh–Cl 2.49 Å, order 0.45", "Ti–C 2.14 Å, order 0.95; summed over that group's 3 donor atoms, 1.02"], "charge_on_the_first_reactants_atoms_e": 0.37}]}], "rates": {"°C": [100, 200, 300, 400], "log10_rate_constant_cm3_per_molecule_and_s": {"ωB97M-V": [-23.8, -22.1, -21.0, -20.2], "PW6B95-D3(BJ)": [-23.1, -21.6, -20.6, -19.9], "PBE0-D3(BJ)": [-24.1, -22.4, -21.3, -20.4], "r²SCAN-D4": [-25.4, -23.4, -22.1, -21.2], "range": [2.3, 1.8, 1.5, 1.3]}, "ωB97M-V_log10_chance_per_collision": [-14.1, -12.5, -11.5, -10.7], "ωB97M-V_limited_at_300_°C_by": "a saddle", "ωB97M-V_tunnelling_factor_at_the_highest_saddle": [1.0, 1.0, 1.0, 1.0]}, "doubts": ["Some of these results are doubtful; see the notes after them."], "notes_on_the_results": {"doubts": ["On the potential the singlet saddle's descent towards the reactants stops in a strained form, about 47 kJ/mol over them. The way between the two wasn't sought, so the barrier may be higher.", "DFT didn't confirm the potential's lowest saddle for a stage of the singlet path, so the one given is from its next, which was up to 39 kJ/mol higher."]}, "run_times": ["search over shapes, conformers and spins, with the learned potential OrbMol-v2 (25 atoms): 241 s on 16 vCPUs (AMD EPYC).", "ωB97X-D3(BJ) relaxations and vibrations, and single points in four functionals, in PySCF, 4 runs (5 to 25 atoms): 186 to 2,402 s each on 8 vCPUs (AMD EPYC, Intel Xeon).", "search over shapes, conformers and spins, with the learned potential OrbMol-v2, 3 runs (5 to 18 atoms): 18 to 105 s each on 4 vCPUs (AMD EPYC, Intel Xeon).", "search for a reaction's path, with the learned potential OrbMol-v2, 2 runs (30 atoms): 1,950 to 2,637 s each on 16 vCPUs (AMD EPYC).", "ωB97X-D3(BJ) saddle search and vibrations, and single points in four functionals, in PySCF, 2 runs (30 atoms): 4,074 to 18,793 s each on 32 vCPUs (AMD EPYC, Intel Xeon).", "ωB97X-D3(BJ) relaxation of a complex, its vibrations, and single points in four functionals, in PySCF, 2 runs (30 atoms): 5,909 to 7,313 s each on 32 vCPUs (AMD EPYC, Intel Xeon).", "ωB97X-D3(BJ) relaxations and vibrations, and single points in four functionals, in PySCF (18 atoms): 828 s on 16 vCPUs (AMD EPYC)."]}